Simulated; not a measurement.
{"material": "Pmn2₁ Cu₂ZnSiS₄(010) on P-3m1 SrZn₂As₂(0001)", "family": "junctions of semiconductors and insulators", "design": {"substrate": "SrZn2As2", "film": "Cu2ZnSiS4", "fit": 1}, "method": "One abrupt interface between two stoichiometric slabs in vacuum, at 0 K, with the film strained to the substrate. Indices are on the axes of each space group's standard setting. Each crystal was relaxed beforehand in r²SCAN+rVV10 in VASP. The learned potential PET-MAD ranked its faces and endings, and with D3 chose the arrangement, and but for magnetic metals and some other magnets set the film's thinning and inner displacements and each slab's far face, which DFT holds as they are. r²SCAN+rVV10 in our DFT code (PAW, 480 eV, dipole correction) relaxed up to 6 Å on each side of the interface, and the same atoms of each slab alone, for up to three pairs of endings. The values are those of the pair with the highest work of separation less the cost of its two cuts, which is the potential's less what the bare slabs gain in DFT. Band edges are those of the unstrained bulk crystals in HSE06, plus any spin–orbit shift from r²SCAN in VASP, lined up by the atoms' potentials in each slab's middle, and followed to the interface along any field there.", "check_against_measurements": {"summary": "The valence offsets were compared with published measurements on 103 pairs, whatever face was measured, and the conduction offsets on 40, many of them derived from measured gaps. They were 0.91 and 0.93 eV off (root mean square). Half of the valence offsets were within 0.38 eV, but 19 missed by over 1 eV, and the worst by 3.9 eV. Sorted afterwards, those with a face that is said to be made neutral by a partly filled plane, or with a warning of a field, did no better than predicting no change, and those with a gap of over 6 eV were about 1.2 eV off. The work and the dipole are unchecked. About a fifth of the library was added after this comparison: most of its magnets, ordered alloys and semimetals, every crystal of over 24 atoms, and those with Pr, Nd or a noble gas.", "properties": {"valence offset": {"bar": "missed, with a mean error in a change of 0.92 eV, against a bar of 0.35 and 1.76 for predicting no change", "least_change_taken_as_resolved": "0.95 eV"}, "conduction offset": {"bar": "missed, with a mean error in a change of 0.70 eV, against a bar of 0.35 and 1.42 for predicting no change", "least_change_taken_as_resolved": "0.95 eV"}}}, "warnings": ["Nothing tests how far the two crystals would react in time, or whether this interface could be grown. Other faces, endings or oxygen contents can give very different values."], "caution": "Some of these results are doubtful; see the notes after them.", "substrate": {"formula": "SrZn2As2", "space_group": "P-3m1", "lattice_lengths_A": [4.202, 4.202, 7.247], "face": "(0001)", "cells_in_the_ending": 1, "outer_planes_before_relaxing": "Zn, As at 0.7 Å, Sr at 2.7 Å", "on_the_relaxed_bare_face": "each element's outermost atom lies at a depth of 0.0 Å for Zn, 0.3 Å for As and 2.5 Å for Sr", "hse06_gap_eV": 1.09, "r2scan_rvv10_gap_without_spin_orbit_coupling_eV": 0.73, "spin_orbit_coupling_included": true, "bare_ionisation_energy_eV": 4.71, "bare_electron_affinity_eV": 3.62}, "film": {"formula": "Cu2ZnSiS4", "space_group": "Pmn2_1", "lattice_lengths_A": [7.283, 6.384, 6.099], "face": "(010)", "cells_in_the_ending": 1, "outer_planes_before_relaxing": "Cu₂S₂, ZnSiS₂ at 1.1 Å", "on_the_relaxed_bare_face": "each element's outermost atom lies at a depth of 0.0 Å for S, 0.6 Å for Cu, 1.1 Å for Si and 1.2 Å for Zn", "note": "The lattice lengths are the unstrained crystal's, and the bare levels the strained film's.", "hse06_gap_eV": 2.7, "r2scan_rvv10_gap_without_spin_orbit_coupling_eV": 1.81, "spin_orbit_coupling_included": true, "bare_ionisation_energy_eV": 5.79, "bare_electron_affinity_eV": 3.09}, "fit": "2 cells of Cu₂ZnSiS₄(010) on 6 of SrZn₂As₂(0001), with [100] along [1-100], in 91.8 Å² and 216 atoms; the film is strained by +3.4% and −0.1% in the plane and −1.0% along its normal", "values": {"valence_offset_eV": -1.01, "conduction_offset_eV": 0.6, "work_of_separation_J_per_m2": 0.54, "shortest_distance_across_A": 2.38, "interface_dipole_eV": 0.07, "alignment": "straddling (type I), with the lower conduction edge in SrZn₂As₂ and the higher valence edge in SrZn₂As₂"}, "standard_errors": {}, "definitions": {"valence_offset_eV": "The film's valence edge less the substrate's.", "conduction_offset_eV": "The film's conduction edge less the substrate's.", "work_of_separation_J_per_m2": "The energy to part the interface into two relaxed slabs, with the film still strained.", "shortest_distance_across_A": "The shortest distance between an atom of the substrate and one of the film.", "interface_dipole_eV": "How far joining raises the film's levels against the substrate's, from where a common vacuum level puts them."}, "search": ["the learned potential PET-MAD, with D3's dispersion, relaxed 32 placings, and has a work of separation of 0.60 J/m² for this one", "SrZn₂As₂ ends, before relaxing and in one cell of its face, in Zn, As at 0.7 Å, Sr at 2.7 Å", "Cu₂ZnSiS₄ ends, before relaxing and in one cell of its face, in Cu₂S₂, ZnSiS₂ at 1.1 Å"], "other_endings": [], "bonding": "shortest distance across 2.38 Å (Cu–As, the film's atom first); contacts within 1.17 times their covalent radii and 0.7 Å of both atoms' shortest: Cu–As 3.3 per nm² at 2.38–2.53 Å, S–Zn 4.4 per nm² at 2.45–2.55 Å, Cu–Zn 4.4 per nm² at 2.56–2.84 Å", "structure": {"cell_A": [[0.0, 7.278, 0.0], [-12.607, 0.0, 0.0], [0.0, 0.0, 60.48]], "symbols": "Zn As Sr As Zn Zn As Sr As Zn Zn As Sr As Zn Zn As Sr As Zn Zn As Sr As Zn Zn As Sr As Zn Zn As Sr As Zn Zn As Sr As Zn Zn As Sr As Zn Zn As Sr As Zn Zn As Sr As Zn Zn As Sr As Zn Zn As Sr As Zn Zn As Sr As Zn Zn As Sr As Zn Zn As Sr As Zn Zn As Sr As Zn Zn As Sr As Zn Zn As Sr As Zn Zn As Sr As Zn Zn As Sr As Zn Zn As Sr As Zn Zn As Sr As Zn Zn As Sr As Zn S S Cu Cu S Si Zn S S Zn Si S Cu Cu S S S S Cu Cu S Si Zn S S Zn Si S Cu Cu S S S S Cu Cu S Si Zn S S Zn Si S Cu Cu S S S S Cu Cu S Si Zn S S Zn Si S Cu Cu S S S S Cu Cu S Si Zn S S Zn Si S Cu Cu S S S S Cu Cu S Si Zn S S Zn Si S Cu Cu S S", "substrate_atoms": 120, "positions_from_the_learned_potential_A": [[-6.3, 1.21, 7.3], [-8.41, 2.43, 7.65], [-8.4, 0.0, 9.75], [-6.3, 1.21, 11.72], [-8.4, 2.43, 12.44], [-6.3, 1.21, 14.31], [-8.4, 2.43, 15.03], [-8.4, -0.0, 17.0], [-6.3, 1.21, 18.97], [-8.4, 2.43, 19.69], [-6.3, 1.21, 21.56], [-8.4, 2.43, 22.28], [-8.4, -0.0, 24.25], [-6.3, 1.21, 26.22], [-8.4, 2.43, 26.94], [-6.3, 1.21, 28.81], [-8.4, 2.42, 29.53], [-8.43, 7.24, 31.47], [-6.35, 1.19, 33.49], [-8.53, 2.45, 33.98], [-8.41, 4.85, 7.3], [-10.51, 6.06, 7.65], [-10.51, 3.64, 9.75], [-8.4, 4.85, 11.72], [-10.51, 6.07, 12.44], [-8.4, 4.85, 14.31], [-10.51, 6.07, 15.03], [-10.51, 3.64, 17.0], [-8.4, 4.85, 18.97], [-10.51, 6.07, 19.69], [-8.4, 4.85, 21.56], [-10.51, 6.07, 22.28], [-10.51, 3.64, 24.25], [-8.4, 4.85, 26.22], [-10.51, 6.07, 26.94], [-8.4, 4.85, 28.81], [-10.51, 6.06, 29.51], [-10.51, 3.66, 31.5], [-8.4, 4.9, 33.71], [-10.61, 6.07, 34.11], [-2.1, 1.21, 7.3], [-4.21, 2.43, 7.65], [-4.2, 0.0, 9.75], [-2.1, 1.21, 11.72], [-4.2, 2.43, 12.44], [-2.1, 1.21, 14.31], [-4.2, 2.43, 15.03], [-4.2, 7.28, 17.0], [-2.1, 1.21, 18.97], [-4.2, 2.43, 19.69], [-2.1, 1.21, 21.56], [-4.2, 2.43, 22.28], [-4.2, 7.28, 24.25], [-2.1, 1.21, 26.22], [-4.2, 2.43, 26.94], [-2.1, 1.21, 28.81], [-4.21, 2.42, 29.52], [-4.2, 0.03, 31.54], [-2.07, 1.23, 33.79], [-4.2, 2.49, 34.14], [-4.2, 4.85, 7.3], [-6.31, 6.06, 7.65], [-6.3, 3.64, 9.75], [-4.2, 4.85, 11.72], [-6.3, 6.07, 12.44], [-4.2, 4.85, 14.31], [-6.3, 6.07, 15.03], [-6.3, 3.64, 17.0], [-4.2, 4.85, 18.97], [-6.3, 6.07, 19.69], [-4.2, 4.85, 21.56], [-6.3, 6.07, 22.28], [-6.3, 3.64, 24.25], [-4.2, 4.85, 26.22], [-6.3, 6.07, 26.94], [-4.2, 4.85, 28.81], [-6.3, 6.07, 29.53], [-6.31, 3.66, 31.5], [-4.15, 4.83, 33.31], [-6.15, 6.02, 34.08], [-10.51, 1.21, 7.3], [-0.0, 2.43, 7.65], [-12.61, 0.0, 9.75], [-10.51, 1.21, 11.72], [-0.0, 2.43, 12.44], [-10.51, 1.21, 14.31], [-0.0, 2.43, 15.03], [0.0, 0.0, 17.0], [-10.51, 1.21, 18.97], [-0.0, 2.43, 19.69], [-10.51, 1.21, 21.56], [-0.0, 2.43, 22.28], [0.0, 0.0, 24.25], [-10.51, 1.21, 26.22], [-0.0, 2.43, 26.94], [-10.51, 1.21, 28.81], [-12.6, 2.42, 29.5], [-0.01, 0.03, 31.49], [-10.5, 1.17, 33.38], [-12.45, 2.51, 34.07], [-0.0, 4.85, 7.3], [-2.1, 6.06, 7.65], [-2.1, 3.64, 9.75], [-0.0, 4.85, 11.72], [-2.1, 6.07, 12.44], [-0.0, 4.85, 14.31], [-2.1, 6.07, 15.03], [-2.1, 3.64, 17.0], [-0.0, 4.85, 18.97], [-2.1, 6.07, 19.69], [-0.0, 4.85, 21.56], [-2.1, 6.07, 22.28], [-2.1, 3.64, 24.25], [-0.0, 4.85, 26.22], [-2.1, 6.07, 26.94], [-0.0, 4.85, 28.81], [-2.11, 6.07, 29.52], [-2.09, 3.59, 31.45], [-0.04, 4.85, 33.32], [-2.1, 6.02, 33.95], [-8.43, 2.22, 53.18], [-8.43, 6.05, 53.18], [-10.54, 2.28, 52.53], [-10.54, 5.99, 52.54], [-11.85, 0.49, 52.24], [-7.73, 0.5, 52.13], [-7.74, 4.14, 52.0], [-11.62, 4.14, 51.92], [-8.43, 0.49, 50.09], [-10.81, 0.5, 50.1], [-10.84, 4.14, 49.93], [-8.68, 4.13, 49.85], [-1.3, 2.3, 48.96], [-1.3, 5.97, 48.96], [-11.62, 2.4, 48.92], [-11.62, 5.88, 48.92], [-8.47, 2.22, 46.82], [-8.47, 6.05, 46.82], [-10.78, 2.33, 46.78], [-10.78, 5.94, 46.78], [-11.84, 0.49, 45.86], [-7.7, 0.49, 45.78], [-7.7, 4.13, 45.67], [-11.62, 4.13, 45.63], [-8.47, 0.49, 43.78], [-10.86, 0.49, 43.76], [-10.85, 4.13, 43.64], [-8.69, 4.13, 43.56], [-1.32, 2.29, 42.64], [-1.32, 5.96, 42.65], [-11.62, 2.41, 42.6], [-11.62, 5.86, 42.6], [-8.44, 2.18, 40.47], [-8.43, 6.03, 40.46], [-10.73, 2.33, 40.47], [-10.71, 5.98, 40.5], [-11.82, 0.51, 39.59], [-7.66, 0.47, 39.41], [-7.68, 4.11, 39.3], [-11.59, 4.18, 39.42], [-8.44, 0.37, 37.38], [-10.8, 0.64, 37.49], [-10.84, 4.16, 37.42], [-8.75, 3.92, 37.25], [-1.54, 2.16, 36.01], [-1.13, 5.87, 36.71], [-11.81, 2.49, 36.48], [-11.52, 5.95, 36.42], [-2.13, 2.22, 53.18], [-2.13, 6.05, 53.18], [-4.24, 2.28, 52.53], [-4.23, 5.99, 52.54], [-5.55, 0.49, 52.24], [-1.43, 0.5, 52.13], [-1.44, 4.14, 52.0], [-5.32, 4.14, 51.92], [-2.13, 0.49, 50.09], [-4.51, 0.5, 50.1], [-4.54, 4.14, 49.93], [-2.38, 4.13, 49.85], [-7.61, 2.3, 48.96], [-7.61, 5.97, 48.96], [-5.31, 2.4, 48.92], [-5.31, 5.88, 48.92], [-2.17, 2.22, 46.82], [-2.16, 6.05, 46.82], [-4.47, 2.33, 46.78], [-4.47, 5.94, 46.78], [-5.54, 0.49, 45.86], [-1.4, 0.49, 45.78], [-1.4, 4.13, 45.67], [-5.32, 4.13, 45.63], [-2.16, 0.49, 43.78], [-4.55, 0.49, 43.76], [-4.55, 4.13, 43.64], [-2.38, 4.13, 43.56], [-7.63, 2.29, 42.64], [-7.62, 5.96, 42.65], [-5.32, 2.41, 42.6], [-5.31, 5.86, 42.6], [-2.14, 2.24, 40.48], [-2.14, 6.04, 40.48], [-4.42, 2.33, 40.49], [-4.43, 5.94, 40.48], [-5.51, 0.5, 39.6], [-1.36, 0.5, 39.48], [-1.34, 4.13, 39.31], [-5.27, 4.12, 39.39], [-2.13, 0.46, 37.47], [-4.48, 0.48, 37.54], [-4.53, 4.15, 37.39], [-2.35, 4.06, 37.15], [-7.16, 1.16, 35.72], [-7.79, 5.65, 36.05], [-5.18, 2.41, 36.37], [-5.43, 5.88, 36.5]], "relaxed_positions_A": [[-6.3, 1.21, 7.3], [-8.41, 2.43, 7.65], [-8.4, 0.0, 9.75], [-6.3, 1.21, 11.72], [-8.4, 2.43, 12.44], [-6.3, 1.21, 14.31], [-8.4, 2.43, 15.03], [-8.4, 0.0, 17.0], [-6.3, 1.21, 18.97], [-8.4, 2.43, 19.69], [-6.3, 1.21, 21.56], [-8.4, 2.43, 22.28], [-8.4, 0.0, 24.25], [-6.3, 1.21, 26.22], [-8.4, 2.43, 26.94], [-6.3, 1.21, 28.81], [-8.4, 2.43, 29.53], [-8.43, 7.24, 31.44], [-6.36, 1.19, 33.5], [-8.52, 2.45, 33.99], [-8.41, 4.85, 7.3], [-10.51, 6.06, 7.65], [-10.51, 3.64, 9.75], [-8.4, 4.85, 11.72], [-10.51, 6.07, 12.44], [-8.4, 4.85, 14.31], [-10.51, 6.07, 15.03], [-10.51, 3.64, 17.0], [-8.4, 4.85, 18.97], [-10.51, 6.07, 19.69], [-8.4, 4.85, 21.56], [-10.51, 6.07, 22.28], [-10.51, 3.64, 24.25], [-8.4, 4.85, 26.22], [-10.51, 6.07, 26.94], [-8.4, 4.85, 28.81], [-10.51, 6.06, 29.51], [-10.51, 3.65, 31.49], [-8.41, 4.9, 33.72], [-10.6, 6.06, 34.1], [-2.1, 1.21, 7.3], [-4.21, 2.43, 7.65], [-4.2, 0.0, 9.75], [-2.1, 1.21, 11.72], [-4.2, 2.43, 12.44], [-2.1, 1.21, 14.31], [-4.2, 2.43, 15.03], [-4.2, 7.28, 17.0], [-2.1, 1.21, 18.97], [-4.2, 2.43, 19.69], [-2.1, 1.21, 21.56], [-4.2, 2.43, 22.28], [-4.2, 7.28, 24.25], [-2.1, 1.21, 26.22], [-4.2, 2.43, 26.94], [-2.1, 1.21, 28.81], [-4.21, 2.42, 29.53], [-4.19, 0.01, 31.51], [-2.08, 1.23, 33.8], [-4.22, 2.47, 34.12], [-4.2, 4.85, 7.3], [-6.31, 6.06, 7.65], [-6.3, 3.64, 9.75], [-4.2, 4.85, 11.72], [-6.3, 6.07, 12.44], [-4.2, 4.85, 14.31], [-6.3, 6.07, 15.03], [-6.3, 3.64, 17.0], [-4.2, 4.85, 18.97], [-6.3, 6.07, 19.69], [-4.2, 4.85, 21.56], [-6.3, 6.07, 22.28], [-6.3, 3.64, 24.25], [-4.2, 4.85, 26.22], [-6.3, 6.07, 26.94], [-4.2, 4.85, 28.81], [-6.3, 6.07, 29.53], [-6.31, 3.66, 31.5], [-4.14, 4.82, 33.34], [-6.16, 6.02, 34.06], [-10.51, 1.21, 7.3], [-0.0, 2.43, 7.65], [-12.61, 0.0, 9.75], [-10.51, 1.21, 11.72], [0.0, 2.43, 12.44], [-10.51, 1.21, 14.31], [0.0, 2.43, 15.03], [0.0, 0.0, 17.0], [-10.51, 1.21, 18.97], [0.0, 2.43, 19.69], [-10.51, 1.21, 21.56], [0.0, 2.43, 22.28], [0.0, 0.0, 24.25], [-10.51, 1.21, 26.22], [0.0, 2.43, 26.94], [-10.51, 1.21, 28.81], [-12.6, 2.42, 29.51], [-0.0, 0.02, 31.48], [-10.49, 1.17, 33.4], [-12.47, 2.5, 34.05], [-0.0, 4.85, 7.3], [-2.1, 6.06, 7.65], [-2.1, 3.64, 9.75], [0.0, 4.85, 11.72], [-2.1, 6.07, 12.44], [0.0, 4.85, 14.31], [-2.1, 6.07, 15.03], [-2.1, 3.64, 17.0], [0.0, 4.85, 18.97], [-2.1, 6.07, 19.69], [0.0, 4.85, 21.56], [-2.1, 6.07, 22.28], [-2.1, 3.64, 24.25], [0.0, 4.85, 26.22], [-2.1, 6.07, 26.94], [0.0, 4.85, 28.81], [-2.11, 6.07, 29.52], [-2.1, 3.6, 31.44], [-0.05, 4.85, 33.36], [-2.11, 6.02, 34.0], [-8.41, 2.23, 53.19], [-8.41, 6.05, 53.2], [-10.52, 2.28, 52.55], [-10.52, 5.99, 52.56], [-11.83, 0.5, 52.26], [-7.71, 0.5, 52.15], [-7.72, 4.14, 52.02], [-11.61, 4.14, 51.94], [-8.42, 0.5, 50.11], [-10.79, 0.5, 50.12], [-10.82, 4.14, 49.94], [-8.66, 4.14, 49.87], [-1.29, 2.3, 48.98], [-1.28, 5.97, 48.98], [-11.6, 2.4, 48.94], [-11.6, 5.88, 48.94], [-8.45, 2.22, 46.84], [-8.45, 6.05, 46.84], [-10.76, 2.33, 46.79], [-10.76, 5.94, 46.79], [-11.82, 0.49, 45.88], [-7.68, 0.49, 45.8], [-7.69, 4.13, 45.68], [-11.6, 4.13, 45.65], [-8.45, 0.49, 43.8], [-10.84, 0.49, 43.78], [-10.83, 4.13, 43.66], [-8.67, 4.13, 43.58], [-1.31, 2.3, 42.66], [-1.3, 5.97, 42.66], [-11.6, 2.41, 42.62], [-11.6, 5.86, 42.62], [-8.44, 2.19, 40.49], [-8.43, 6.03, 40.49], [-10.72, 2.33, 40.48], [-10.71, 5.99, 40.5], [-11.81, 0.51, 39.59], [-7.66, 0.47, 39.43], [-7.67, 4.11, 39.31], [-11.58, 4.17, 39.43], [-8.43, 0.37, 37.4], [-10.79, 0.63, 37.48], [-10.84, 4.16, 37.43], [-8.74, 3.94, 37.27], [-1.5, 2.15, 36.03], [-1.14, 5.87, 36.66], [-11.78, 2.49, 36.48], [-11.52, 5.95, 36.42], [-2.11, 2.23, 53.19], [-2.11, 6.05, 53.2], [-4.22, 2.28, 52.55], [-4.21, 5.99, 52.56], [-5.53, 0.5, 52.26], [-1.41, 0.5, 52.15], [-1.42, 4.14, 52.02], [-5.3, 4.14, 51.94], [-2.11, 0.5, 50.11], [-4.49, 0.5, 50.12], [-4.52, 4.14, 49.94], [-2.36, 4.14, 49.87], [-7.59, 2.3, 48.98], [-7.59, 5.97, 48.98], [-5.3, 2.4, 48.94], [-5.29, 5.88, 48.94], [-2.15, 2.22, 46.84], [-2.15, 6.05, 46.84], [-4.46, 2.33, 46.79], [-4.46, 5.94, 46.79], [-5.52, 0.49, 45.88], [-1.38, 0.49, 45.8], [-1.38, 4.13, 45.68], [-5.3, 4.13, 45.65], [-2.15, 0.49, 43.8], [-4.54, 0.49, 43.78], [-4.53, 4.13, 43.66], [-2.37, 4.13, 43.58], [-7.61, 2.3, 42.66], [-7.61, 5.97, 42.66], [-5.3, 2.41, 42.62], [-5.3, 5.86, 42.62], [-2.14, 2.24, 40.5], [-2.14, 6.03, 40.51], [-4.42, 2.32, 40.49], [-4.43, 5.95, 40.48], [-5.51, 0.5, 39.6], [-1.36, 0.49, 39.49], [-1.34, 4.13, 39.31], [-5.27, 4.12, 39.4], [-2.13, 0.46, 37.48], [-4.48, 0.49, 37.53], [-4.53, 4.16, 37.4], [-2.35, 4.06, 37.16], [-7.17, 1.15, 35.73], [-7.79, 5.66, 36.05], [-5.19, 2.41, 36.37], [-5.43, 5.89, 36.51]], "largest_force_eV_per_A": 0.052}, "notes_on_the_results": {"warnings": ["The joined cell has rearranged, moving an atom of Cu in Cu₂ZnSiS₄ by 1.4 Å, and another search could end elsewhere."]}, "run_times": ["structure search with the learned potential PET-MAD and D3 (216 atoms): 379 s on 16 vCPUs (AMD EPYC).", "r²SCAN+rVV10 potentials and edges of a bulk crystal in our DFT code, 2 runs (5 to 16 atoms): 5 to 27 s each on 16 vCPUs (AMD EPYC).", "HSE06 band edges of a bulk crystal in our DFT code, 2 runs (5 to 16 atoms): 7 to 15 s each on 16 vCPUs (AMD EPYC).", "r²SCAN+rVV10 relaxation of a slab in our DFT code, 3 runs (96 to 216 atoms): 41 to 1,107 s each on 16 vCPUs (AMD EPYC, Intel Xeon).", "r²SCAN+rVV10 single point of a slab in our DFT code, 3 runs (96 to 216 atoms): 47 to 1,146 s each on 16 vCPUs (AMD EPYC, Intel Xeon)."]}